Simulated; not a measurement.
{"material": "Fm-3m LaH₂(111) on R-3m KErS₂(0001)", "family": "metals on semiconductors and insulators", "design": {"substrate": "KErS2", "film": "LaH2", "fit": 1}, "method": "One abrupt interface between two stoichiometric slabs in vacuum, at 0 K, with the film strained to the substrate. Indices are on the axes of each space group's standard setting. Each crystal was relaxed beforehand in r²SCAN+rVV10 in VASP. The learned potential PET-MAD ranked its faces and endings, and with D3 chose the arrangement, and but for magnetic metals and some other magnets set the film's thinning and inner displacements and each slab's far face, which DFT holds as they are. r²SCAN+rVV10 in our DFT code (PAW, 480 eV, dipole correction) relaxed up to 6 Å on each side of the interface, and the same atoms of each slab alone, for up to three pairs of endings. The values are those of the pair with the highest work of separation less the cost of its two cuts, which is the potential's less what the bare slabs gain in DFT. Band edges are those of the unstrained bulk crystals in HSE06, plus any spin–orbit shift from r²SCAN in VASP, lined up by the atoms' potentials in each slab's middle, and followed to the interface along any field there.", "check_against_measurements": {"summary": "The barriers were compared with published measurements on 249 pairs, whatever face was measured and with a pair's two barriers related by its measured gap, and were 0.45 eV off for electrons and 0.53 for holes (root mean square), with the largest misses on wide gaps. Their differences between two substrates under one metal beat predicting none, though for electrons only narrowly without the gaps of over 5 eV, but those between two metals on one substrate didn't: they were 0.44 eV off against 0.38, though 70% of those measured at 0.2 eV or more had the right sign. The works were compared with those of 62 pairs, mostly from liquid drops on ceramics or glass and then raised by 28% (the median by which the solid metals' calculated surface energies exceed their liquids' measured surface tensions), and were 0.76 J/m² too high on average, most of all on nitrides, SiC and diamond, and their differences were worse than predicting none (1.04 against 0.54 J/m²). The dipole is unchecked. Where two metals' barriers were calculated to differ by 0.65 eV or more, the measured difference was typically a third of that, so a ranking of metals is the calculation's, and may not hold in real contacts. The 25 electron barriers that were calculated at 0.6 eV or less, with 1.5 eV or more for holes, were 0.5 eV too low on average. About a fifth of the library was added after this comparison: most of its magnets, ordered alloys and semimetals, every crystal of over 24 atoms, and those with Pr, Nd or a noble gas. Eleven electron barriers with those metals, seven of them Cr's, were then 0.77 eV off, or 0.43 without Cr on BN, which was 2.2 eV too low. Three more were stopped unfinished.", "properties": {"electron barrier": {"bar": "missed, with an error in a change of substrate of 0.63 eV, against a bar of 0.40 and 1.31 for predicting no change", "least_change_taken_as_resolved": "0.65 eV"}, "hole barrier": {"bar": "missed, with an error in a change of substrate of 0.80 eV, against a bar of 0.40 and 1.71 for predicting no change", "least_change_taken_as_resolved": "0.8 eV"}}, "failed": {"a barrier's change between two metals on one substrate": "an error of 0.44 eV, against a bar of 0.40 and 0.38 for predicting no change", "work of separation": "an error in a change of 1.04 J/m², against a bar of 0.45 and 0.54 for predicting no change"}}, "known_limit": "Against measurements of liquid metals on crystals with a gap, this method's works of separation did worse than predicting no change. They are those of ideal, clean faces, and can be many times the measured ones, above all on diamond, SiC and nitrides. Where our DFT code holds a lanthanide's 4f shell in the core, it uses pslibrary's PAW files with an added f projector. That projector was set by agreement with VASP, so a repeat in VASP isn't wholly independent.", "warnings": ["The 4f electrons of Er are held in the core, as for a trivalent atom, by pslibrary's PAW files with an added f projector that was set by agreement with VASP.", "Nothing tests how far the two crystals would react in time, or whether this interface could be grown. Other faces, endings or oxygen contents can give very different values."], "caution": "Some of these results are doubtful; see the notes after them.", "substrate": {"formula": "KErS2", "space_group": "R-3m", "lattice_lengths_A": [3.98, 3.98, 21.797], "face": "(0001)", "cells_in_the_ending": 2, "outer_planes_before_relaxing": "K, S₂ at 2.2 Å", "on_the_relaxed_bare_face": "each element's outermost atom lies at a depth of 0.0 Å for K, 1.8 Å for S and 3.3 Å for Er", "hse06_gap_eV": 3.2, "r2scan_rvv10_gap_without_spin_orbit_coupling_eV": 2.67, "spin_orbit_coupling_included": true, "bare_ionisation_energy_eV": 2.27, "bare_electron_affinity_eV": -0.93}, "film": {"formula": "LaH2", "space_group": "Fm-3m", "lattice_lengths_A": [5.651, 5.651, 5.651], "face": "(111)", "cells_in_the_ending": 1, "outer_planes_before_relaxing": "H, La at 0.8 Å, H at 1.6 Å", "on_the_relaxed_bare_face": "each element's outermost atom lies at a depth of 0.0 Å for H and 0.9 Å for La", "note": "The lattice lengths are the unstrained crystal's, and the bare levels the strained film's.", "bare_work_function_eV": 2.55}, "fit": "2 cells of LaH₂(111) on 2 of KErS₂(0001), with [10-1] along [11-20], in 27.4 Å² and 48 atoms; the film is strained by −0.4% and −0.4% in the plane and +0.4% along its normal", "values": {"electron_barrier_eV": 2.03, "hole_barrier_eV": 1.17, "work_of_separation_J_per_m2": 0.24, "shortest_distance_across_A": 2.83, "interface_dipole_eV": 1.45}, "standard_errors": {}, "definitions": {"electron_barrier_eV": "The substrate's conduction edge less the Fermi level.", "hole_barrier_eV": "The Fermi level less the substrate's valence edge.", "work_of_separation_J_per_m2": "The energy to part the interface into two relaxed slabs, with the film still strained.", "shortest_distance_across_A": "The shortest distance between an atom of the substrate and one of the film.", "interface_dipole_eV": "How far joining raises the film's levels against the substrate's, from where a common vacuum level puts them."}, "search": ["the learned potential PET-MAD, with D3's dispersion, relaxed 32 placings, and has a work of separation of 0.28 J/m² for this one", "KErS₂(0001) is made neutral by a partly filled outer plane, and ends, before relaxing and in 2 cells of its face, in K, S₂ at 2.2 Å", "LaH₂ ends, before relaxing and in one cell of its face, in H, La at 0.8 Å, H at 1.6 Å", "the potential has no spin, and was given Y in place of Er"], "other_endings": [], "bonding": "shortest distance across 2.83 Å (H–K, the film's atom first); contacts within 1.17 times their covalent radii and 0.7 Å of both atoms' shortest: none", "structure": {"cell_A": [[-1.99, 3.446, 0.0], [-5.969, -3.446, 0.0], [0.0, 0.0, 48.0]], "symbols": "K S S Er Er S S K K S S Er Er S S K K S S Er Er S S K H La H H La H H La H H La H H La H H La H H La H H La H", "substrate_atoms": 24, "positions_from_the_learned_potential_A": [[-4.0, -0.01, 6.82], [-5.97, -1.15, 8.71], [-1.99, -1.15, 8.67], [-1.98, 1.15, 10.17], [-4.0, -2.31, 10.21], [-3.97, 0.01, 11.7], [-0.01, -0.01, 11.7], [-1.99, -1.15, 13.84], [-5.97, -1.15, 13.84], [-3.98, -2.3, 16.0], [-1.99, 1.15, 16.0], [-5.97, -3.45, 17.47], [-3.98, 0.0, 17.47], [-1.99, -1.15, 18.94], [-5.97, -1.15, 18.94], [-1.99, 1.15, 21.1], [-3.98, -2.3, 21.1], [-3.97, -0.0, 23.26], [-2.0, 3.43, 23.22], [-6.0, -1.17, 24.73], [-3.96, 2.3, 24.76], [-1.96, 1.16, 26.3], [-6.0, 1.12, 26.19], [-4.05, -0.05, 27.96], [-3.86, 0.09, 41.18], [-1.87, 1.24, 40.29], [-1.86, -1.06, 39.56], [-1.87, 1.24, 37.95], [-1.87, -1.06, 37.09], [-3.86, 0.09, 36.26], [-1.87, -1.05, 34.64], [-3.84, 0.1, 33.83], [-1.87, 1.24, 32.89], [-3.8, 0.12, 31.33], [-1.83, 1.26, 30.48], [-1.97, -1.12, 29.7], [-5.85, -3.35, 41.18], [-3.86, -2.21, 40.29], [-5.84, -1.06, 39.56], [-3.86, -2.2, 37.95], [-5.85, -1.06, 37.09], [-5.85, -3.35, 36.26], [-5.85, -1.05, 34.64], [-5.86, -3.36, 33.79], [-3.85, -2.2, 33.07], [-5.9, -3.39, 31.32], [-3.88, -2.22, 30.76], [-5.77, -1.02, 29.84]], "relaxed_positions_A": [[-4.0, -0.01, 6.82], [-5.97, -1.15, 8.71], [-1.99, -1.15, 8.67], [-1.98, 1.15, 10.17], [-4.0, -2.31, 10.21], [-3.97, 0.01, 11.7], [-0.01, -0.01, 11.7], [-1.99, -1.15, 13.84], [-5.97, -1.15, 13.84], [-3.98, -2.3, 16.0], [-1.99, 1.15, 16.0], [-5.97, -3.45, 17.47], [-3.98, 0.0, 17.47], [-1.99, -1.15, 18.94], [-5.97, -1.15, 18.94], [-1.99, 1.15, 21.1], [-3.98, -2.3, 21.1], [-3.98, -0.0, 23.26], [-2.0, 3.44, 23.23], [-6.0, -1.17, 24.71], [-3.96, 2.31, 24.72], [-1.97, 1.16, 26.21], [-6.0, 1.13, 26.15], [-4.02, -0.02, 27.91], [-3.84, 0.09, 41.22], [-1.85, 1.24, 40.32], [-1.85, -1.05, 39.59], [-1.85, 1.25, 37.98], [-1.85, -1.05, 37.13], [-3.84, 0.1, 36.3], [-1.85, -1.05, 34.68], [-3.82, 0.11, 33.87], [-1.85, 1.25, 32.95], [-3.82, 0.11, 31.39], [-1.84, 1.25, 30.58], [-1.96, -1.11, 29.75], [-5.83, -3.35, 41.22], [-3.84, -2.2, 40.32], [-5.83, -1.05, 39.59], [-3.84, -2.2, 37.98], [-5.83, -1.05, 37.13], [-5.83, -3.35, 36.3], [-5.83, -1.05, 34.68], [-5.84, -3.35, 33.85], [-3.84, -2.2, 33.09], [-5.88, -3.38, 31.39], [-3.88, -2.23, 30.78], [-5.78, -1.03, 29.88]], "largest_force_eV_per_A": 0.023}, "notes_on_the_results": {"warnings": ["KErS₂'s bare levels, and so the dipole, are those of its partly filled plane, and may be far from a real surface's. So may the line-up, where the crystals hardly bond."]}, "run_times": ["structure search with the learned potential PET-MAD and D3 (48 atoms): 93 s on 16 vCPUs (AMD EPYC).", "r²SCAN+rVV10 potentials and edges of a bulk crystal in our DFT code (4 atoms): 4 s on 16 vCPUs (AMD EPYC).", "HSE06 band edges of a bulk crystal in our DFT code (4 atoms): 20 s on 16 vCPUs (AMD EPYC).", "r²SCAN+rVV10 relaxation of a slab in our DFT code, 3 runs (24 to 48 atoms): 20 to 52 s each on 16 vCPUs (AMD EPYC).", "r²SCAN+rVV10 single point of a slab in our DFT code, 3 runs (24 to 48 atoms): 18 to 62 s each on 16 vCPUs (AMD EPYC)."]}